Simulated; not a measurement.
{"subject": "a clean grain boundary", "material": "Si (diamond)", "boundary": "Σ53 (6-41)[11-2] symmetric tilt boundary", "method": "Plane-wave PAW DFT in our DFT code, at 0 K, without vibrations or spin–orbit coupling. The cell is a periodic bicrystal of 160 atoms, with two equivalent boundaries about 15 Å apart. r²SCAN relaxed its atoms (to 0.01 eV/Å, from a shaken start in place of the program's test for saddles) and its third vector, with the other two held at r²SCAN's bulk lattice. The boundary's energy is the bicrystal's excess over the perfect crystal, on the same k-points in the plane. The work of separation is the energy to part one boundary into two faces in the same repeat, so it has no plastic work and no larger reconstruction. The faces are as the cut leaves them, and may keep part of the boundary. r²SCAN relaxed the faces on a coarser mesh, and their energy is on the bicrystal's. The values in HSE06 and PBEsol are single points on r²SCAN's structures, scaled evenly to each method's own bulk volume. The bicrystal's mesh has 5 k-points (3 in HSE06), a Gaussian smearing of 0.01 eV is extrapolated to none, and the smooth cutoff's middle is 450 eV in r²SCAN, 300 eV in HSE06 and 450 eV in PBEsol. The search for lower electronic states was on for these energies.", "search": "Potentials only proposed the structures. 7,476 trials, many with annealing, varied the grains' slide and the boundary's number of atoms, in one coincidence cell alone. Most ran on Tersoff's and Kumagai's potentials for silicon, scaled to this lattice, and the learned potential PET-MAD ranked the best. The first two searches, which were independent, did not end on the same energy. r²SCAN relaxed 3 candidates, and this is the lowest that ended soundly, or the simplest within 0.003 J/m² plus 0.7% of it. The cut is the weakest that the potential found among 118 flat and wavy ones, with the two weakest compared in r²SCAN.", "lab_check": "Our energies of semiconductors' boundaries have no lab check, as we found no usable measurement in Si or Ge.", "our_tests": "These are of samples from all our crystals. Of 62 boundaries searched again, about three times as long and from other seeds, 4 fell by 3 to 5% in energy and no other by over 1%. In 30, grains 1.7 times as thick changed the energy by 1.3% on average (at most 6.5%), and the excess volume by 0.03 Å (10% of its mean). Relaxing 13 again, with no symmetry and the program's own tolerances and test for saddles, left 12 within 0.5%, while one grain of the other transformed. On six, VASP's r²SCAN was within 3% of our DFT code's in the work of separation, and in the energy within 4%, or 0.003 J/m² for a twin of 0.02.", "doubts": ["Its work of separation is an upper bound, as a larger repeat or a further search may find a weaker cut.", "Some of these results are doubtful; see the notes after them."], "geometry": {"relation": "The upper grain is the lower one turned by 180° about the boundary's normal.", "disorientation_deg": 27.5, "lower_grain's_directions": {"x": "[11-2]", "y": "[7 13 10]"}, "r²SCAN_lattice_constants_A": [5.444, 5.444, 5.444], "in_series": ["symmetric tilt about [11-2], at 27.5° (the tilt angle, which is 0° on (1-10))"]}, "boundary_energy_J_m2": {"r²SCAN": 0.552, "HSE06": 0.546, "PBEsol": 0.472}, "work_of_separation_J_m2": {"r²SCAN": 2.87, "HSE06": 2.9, "PBEsol": 2.7}, "agreement": "The methods agree on the sign of the boundary's energy, and span 14% of r²SCAN's value. The methods agree on the sign of the work of separation, and span 7% of r²SCAN's value.", "r²SCAN_plain_faces": {"about": "r²SCAN relaxed the perfect crystal's slab, 14 Å thick or more and in its smallest repeat, at the flat cut on this plane that the potential found weakest. Where the grains' planes differ, it's the mean of their two slabs. The work to those faces is the work of that cleaving less the boundary's energy.", "work_of_cleaving_the_perfect_crystal_J_m2": 3.38, "work_of_separation_to_those_faces_J_m2": 2.82}, "r²SCAN_form": {"about": "A bond joins atoms within 2.95 Å. An atom is disturbed if its nearest shells, of twelve or more atoms, lie, as a root mean square, over a tenth of the shortest bond from their places in either grain. A hole's radius is the distance from its middle to the nearest nucleus. Counts are for one boundary.", "excess_volume_A3_per_A2": 0.06, "repeat_in_coincidence_cells": 1, "repeat's_area_A2": 107.9, "the_boundary's_plane_is": "no mirror or glide plane", "disturbed_atoms_per_nm2": 35.2, "net_bonds_missing_per_nm2": 0.0, "bonds_cut_in_separation_per_nm2": 11.1, "shortest_distances_A": {"bicrystal": {"Si–Si": 2.3}, "bulk": {"Si–Si": 2.36}}, "roomiest_hole's_radius_A": {"bicrystal": 2.73, "bulk": 2.36}}, "r²SCAN_sites": {"about": "The 12 most disturbed of the boundary's unlike sites, and then the bulk's.", "columns": ["element", "height_over_the_boundary_A", "in_each_repeat", "bonds", "shortest_bond_A", "mean_bond_A", "voronoi_volume_A3"], "rows": [["Si", -0.34, 1, 4, 2.34, 2.38, 21.5], ["Si", -0.35, 1, 4, 2.3, 2.34, 20.4], ["Si", -0.64, 1, 4, 2.35, 2.38, 21.2], ["Si", -0.65, 1, 4, 2.3, 2.33, 20.2], ["Si", 0.42, 1, 4, 2.35, 2.39, 21.5], ["Si", 0.39, 1, 4, 2.32, 2.34, 19.6], ["Si", 1.51, 1, 4, 2.3, 2.31, 19.8], ["Si", 1.52, 1, 4, 2.34, 2.36, 20.9], ["Si", 0.61, 1, 4, 2.33, 2.39, 21.7], ["Si", 0.57, 1, 4, 2.3, 2.33, 19.3], ["Si", 1.7, 1, 4, 2.34, 2.36, 21.9], ["Si", 1.64, 1, 4, 2.34, 2.34, 21.3], ["Si", "bulk", null, 4, 2.36, 2.36, 20.2]]}, "band_edges_eV": {"about": "The bicrystal's levels are of its sampled k-points alone, which can miss their extremes by tenths of an eV, and a level within about 0.05 eV of an edge can't be told from it. The grains' edges are the perfect crystal's, aligned by the potentials at the atoms in their middles, and where the grains differ, the edge nearer to midgap is taken, and their offset alone narrows the cell's gap. A level beyond its edge, or a gap wider than the crystal's, comes from that sampling or the thin grains, and means only that no level was found in the gap there.", "r²SCAN": {"gap": 1.0, "the_perfect_crystal's_gap": 0.8, "highest_filled_level_over_the_valence_edge": -0.05, "lowest_empty_level_over_the_conduction_edge": 0.15}, "HSE06": {"gap": 1.43, "the_perfect_crystal's_gap": 1.14, "highest_filled_level_over_the_valence_edge": -0.04, "lowest_empty_level_over_the_conduction_edge": 0.25}, "PBEsol": {"gap": 0.7, "the_perfect_crystal's_gap": 0.5, "highest_filled_level_over_the_valence_edge": -0.05, "lowest_empty_level_over_the_conduction_edge": 0.16}}, "r²SCAN_other_forms": [{"repeat_in_coincidence_cells": 1, "boundary_energy_J_m2": 0.605, "excess_volume_A3_per_A2": 0.07}, {"repeat_in_coincidence_cells": 1, "boundary_energy_J_m2": 0.617, "excess_volume_A3_per_A2": 0.07}], "r²SCAN_structure": {"about": "The relaxed bicrystal, in Cartesian Å. One boundary lies at z = 15.02, and the other at about 0.", "cell": [[6.668, 0.0, 0.0], [-2.223, 16.181, 0.0], [0.0, 0.0, 30.031]], "atoms": ["Si -0.94 15.70 0.39", "Si 4.59 9.26 0.42", "Si 3.39 0.51 0.57", "Si 3.34 2.84 0.61", "Si 0.09 10.10 0.73", "Si 5.63 3.42 0.76", "Si 0.09 12.27 1.51", "Si 5.63 5.67 1.52", "Si 2.25 13.16 1.64", "Si 1.12 6.59 1.70", "Si 2.25 15.43 2.24", "Si -2.16 16.08 2.34", "Si 1.14 8.82 2.40", "Si 3.40 9.53 2.48", "Si 0.03 2.25 2.56", "Si 2.25 3.08 2.72", "Si 3.42 11.82 3.15", "Si 2.28 5.35 3.34", "Si -1.09 12.61 3.47", "Si 4.50 6.05 3.56", "Si -1.06 14.90 4.03", "Si 4.50 8.34 4.19", "Si 1.14 15.72 4.24", "Si 0.04 9.14 4.44", "Si 3.35 1.88 4.47", "Si 5.60 2.59 4.64", "Si 0.06 11.39 5.10", "Si 2.28 12.16 5.21", "Si 5.61 4.87 5.26", "Si 1.16 5.65 5.41", "Si 2.27 14.44 5.85", "Si 4.48 15.22 6.05", "Si 1.15 7.91 6.09", "Si 3.38 8.66 6.26", "Si 0.03 1.38 6.35", "Si 2.25 2.16 6.53", "Si 3.39 10.94 6.90", "Si 2.27 4.44 7.10", "Si -1.06 11.69 7.14", "Si 4.49 5.19 7.33", "Si -1.06 13.97 7.72", "Si 1.16 14.75 7.89", "Si 4.48 7.47 7.98", "Si 0.04 8.23 8.16", "Si 3.37 0.91 8.20", "Si 5.58 1.69 8.38", "Si 0.05 10.49 8.84", "Si 2.28 11.25 8.97", "Si 5.61 3.97 9.01", "Si 1.16 4.74 9.15", "Si 2.26 13.52 9.59", "Si 4.50 14.26 9.77", "Si 1.15 7.00 9.80", "Si 0.05 0.42 10.00", "Si 3.36 7.78 10.06", "Si 2.24 1.23 10.22", "Si 3.39 10.07 10.70", "Si 2.29 3.52 10.81", "Si -1.05 10.79 10.93", "Si 4.50 4.28 11.07", "Si -1.08 13.07 11.55", "Si 1.15 13.83 11.67", "Si 4.46 6.55 11.74", "Si 0.04 7.31 11.84", "Si 3.35 0.00 11.88", "Si 5.58 0.73 11.98", "Si 0.13 9.55 12.57", "Si 5.69 2.99 12.62", "Si 2.30 10.42 12.79", "Si 1.17 3.87 12.83", "Si 2.19 12.70 13.51", "Si 1.04 6.09 13.55", "Si 4.45 13.38 13.65", "Si 4.39 15.72 13.68", "Si 3.25 6.81 13.79", "Si 2.11 0.36 13.81", "Si 2.32 2.59 14.36", "Si 3.43 9.09 14.37", "Si 4.68 2.61 14.66", "Si -0.85 9.12 14.67", "Si 5.38 0.48 15.40", "Si -0.15 6.93 15.43", "Si 1.06 15.67 15.59", "Si 1.10 13.34 15.62", "Si 4.35 6.08 15.75", "Si -1.19 12.76 15.77", "Si 4.35 3.91 16.53", "Si -1.19 10.51 16.53", "Si 2.20 3.02 16.66", "Si 3.32 9.59 16.72", "Si 2.19 0.75 17.26", "Si 6.60 0.10 17.35", "Si 3.31 7.36 17.41", "Si 1.04 6.65 17.49", "Si 4.41 13.93 17.57", "Si 2.20 13.10 17.73", "Si 1.02 4.36 18.17", "Si 2.16 10.83 18.36", "Si 5.53 3.57 18.49", "Si -0.05 10.13 18.58", "Si 5.50 1.28 19.05", "Si -0.06 7.84 19.20", "Si 3.31 0.46 19.25", "Si 4.40 7.04 19.46", "Si 1.09 14.30 19.49", "Si -1.15 13.59 19.65", "Si 4.39 4.79 20.11", "Si 2.17 4.03 20.22", "Si -1.16 11.31 20.28", "Si 3.29 10.53 20.43", "Si 2.17 1.74 20.86", "Si -0.04 0.96 21.07", "Si 3.29 8.27 21.11", "Si 1.06 7.52 21.28", "Si 4.41 14.80 21.36", "Si 2.20 14.02 21.54", "Si 1.06 5.24 21.91", "Si 2.17 11.74 22.12", "Si 5.50 4.49 22.16", "Si -0.05 10.99 22.35", "Si 5.51 2.21 22.73", "Si 3.29 1.43 22.90", "Si -0.04 8.71 22.99", "Si 4.41 7.95 23.17", "Si 1.08 15.27 23.21", "Si -1.14 14.49 23.40", "Si 4.39 5.69 23.85", "Si 2.16 4.93 23.99", "Si -1.16 12.21 24.02", "Si 3.28 11.44 24.17", "Si 2.18 2.66 24.61", "Si -0.05 1.92 24.79", "Si 3.29 9.18 24.82", "Si 4.40 15.76 25.01", "Si 1.09 8.40 25.08", "Si 2.21 14.95 25.24", "Si 1.06 6.11 25.71", "Si 2.16 12.66 25.82", "Si 5.49 5.39 25.94", "Si -0.05 11.90 26.08", "Si 5.53 3.12 26.56", "Si 3.29 2.35 26.68", "Si -0.02 9.63 26.76", "Si 4.41 8.87 26.86", "Si 1.10 16.18 26.89", "Si -1.13 15.45 26.99", "Si 4.32 6.63 27.59", "Si -1.24 13.19 27.64", "Si 2.14 5.76 27.81", "Si 3.28 12.31 27.85", "Si 2.25 3.48 28.53", "Si 3.40 10.09 28.57", "Si -0.01 2.81 28.67", "Si 0.05 0.46 28.70", "Si 1.19 9.37 28.81", "Si 2.34 15.82 28.82", "Si 2.13 13.59 29.38", "Si 1.01 7.09 29.39", "Si -0.24 13.57 29.68", "Si 5.29 7.06 29.69"]}, "notes_on_the_results": {"doubts": ["The grains are distorted even in their middles (an atom's neighbours lie up to 0.15 Å from their places), so the two boundaries interact. ", "Its other forms may differ from it only in their grains' thickness."]}, "run_times": ["search for the boundary's low forms, on Tersoff's potential for silicon (in LAMMPS) and the learned potential PET-MAD, 2 runs: 1,597 to 2,111 s each on 16 vCPUs (AMD EPYC).", "search for the boundary's low forms, on Kumagai's potential for silicon (in LAMMPS) and the learned potential PET-MAD, 2 runs: 1,601 to 2,106 s each on 16 vCPUs (AMD EPYC, Intel Xeon).", "r²SCAN relaxation of the bulk, in our DFT code (2 atoms): 4 s on 16 vCPUs (AMD EPYC).", "r²SCAN relaxation of one form of the boundary, with single points of it and of the perfect crystal, in our DFT code, 3 runs (160 atoms): 150 to 228 s each on 16 vCPUs (AMD EPYC, Intel Xeon).", "r²SCAN single points of the bicrystal and the perfect crystal, in our DFT code, 3 runs (160 atoms): 203 to 494 s each on 16 vCPUs (Intel Xeon).", "search for the weakest cut, on the learned potential PET-MAD (160 atoms): 177 s on 16 vCPUs (AMD EPYC).", "r²SCAN relaxation and single point of the cleaved cell, in our DFT code, 2 runs (160 atoms): 319 to 421 s each on 32 vCPUs (AMD EPYC 9755, Intel Xeon).", "HSE06 relaxation of the bulk, in our DFT code (2 atoms): 17 s on 16 vCPUs (AMD EPYC).", "HSE06 single points of the bicrystal and the perfect crystal, in our DFT code (160 atoms): 30 s on one H100.", "HSE06 single point of the cleaved cell, in our DFT code (160 atoms): 29 s on one H100.", "PBEsol relaxation of the bulk, in our DFT code (2 atoms): 4 s on 16 vCPUs (AMD EPYC).", "PBEsol single points of the bicrystal and the perfect crystal, in our DFT code (160 atoms): 354 s on 16 vCPUs (Intel Xeon).", "PBEsol single point of the cleaved cell, in our DFT code (160 atoms): 107 s on 32 vCPUs (AMD EPYC 9755).", "search for the perfect crystal's weakest flat cut, on the learned potential PET-MAD (76 atoms): 52 s on 8 vCPUs (AMD EPYC).", "r²SCAN relaxation and single point of the cleaved cell, in our DFT code (76 atoms): 159 s on 16 vCPUs (AMD EPYC 9755)."]}